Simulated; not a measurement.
{"formula": "Fr2RbTaTe4", "space_group": "I-42m", "property": "effective masses", "method": {"name": "r²SCAN+rVV10 without spin–orbit coupling or phonons, as the bare bands' conductivity masses, averaged over each edge's carriers at 300 K", "program": "The DFT code and BoltzTraP2 26.3.1", "known_error": "In our tests against HSE06 with spin–orbit coupling, r²SCAN's mean masses were 8% off for the electrons of 12 semiconductors and 13% off for the holes of nine, which were mostly too light."}, "notes": ["A carrier's mass is the harmonic mean over directions.", "The distance to the next band is the least at one k-point, among the states within 0.1 eV of the edge.", "Spin–orbit coupling on its heavy atoms can change the masses markedly.", "Spin–orbit coupling splits a degenerate valence top, and can make the holes' density-of-states mass lighter.", "Coordinates of k are in the reciprocal axes of the conventional cell.", "The remaining notes are on the crystal's structure and ground state.", "Nearly all the compounds of Fr from which the hull is built are copies of like elements' compounds, so a missing competing phase is likelier than usual.", "The gap in r²SCAN+rVV10 is typically 20 to 30% too narrow, by our tests.", "With spin–orbit coupling a gap in r²SCAN+rVV10 is usually too narrow, so it needn't be nearer the real one than the gap without."], "structure": {"cell": {"a": 9.261, "c": 8.704}, "sites": [["Fr", "4c", 0, 0.5, 0], ["Rb", "2a", 0, 0, 0], ["Ta", "2b", 0, 0, 0.5], ["Te", "8i", 0.1634, 0.1634, 0.3257]], "relaxed_in": "r²SCAN+rVV10", "starting_structure": "a guess, made by putting other elements into another crystal's structure, with its cell estimated from like compounds, by learned potentials and a fit to DFT's volumes"}, "values": {"electron_mass_mₑ": 0.89, "electron_masses_by_direction_mₑ": {"in the ab plane": 0.86, "along c": 0.94}, "electron_density_of_states_mass_mₑ": 1.1, "effective_density_of_conduction_states_at_300_K_per_cm3": 2.7e+19, "conduction_bottom_at": "zone-boundary point k = (1, 0, 0)", "distance_to_the_next_conduction_band_eV": 0.01, "hole_mass_mₑ": 1.3, "hole_masses_by_direction_mₑ": {"in the ab plane": 1.2, "along c": 1.5}, "hole_density_of_states_mass_mₑ": 2.0, "effective_density_of_valence_states_at_300_K_per_cm3": 7e+19, "valence_top_at": "zone-boundary point k = (1, 0, 0)", "distance_to_the_next_valence_band_eV": 0.0}, "ground_state": {"method": "r²SCAN+rVV10", "program": "dft", "energy_above_hull_meV_per_atom": 13, "magnetic_order": "none"}, "notes_on_the_results": {"notes": ["Two bands meet at the valence top, to within 5 meV."]}, "run_times": {"this_property": ["r²SCAN+rVV10 single point with band energies (8 atoms, 3×3×3 k-mesh, bands at 27 k-points): 62 s on 4 vCPUs (Intel Xeon).", "r²SCAN+rVV10 single point with band energies, 4 runs (8 atoms, 3×3×3 k-mesh): from 13 s (bands at 84 k-points) to 1.7 min (bands at 320 k-points) on 16 vCPUs, summing to 2.7 min.", "BoltzTraP2, band interpolation and Boltzmann transport (8 atoms, 5 bands, 201 irreducible k-points): 5 s on 4 vCPUs (AMD EPYC).", "Together these used 48 vCPU-minutes."]}}